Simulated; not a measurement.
{"material": "R3m BaTiO₃(11-20) on Fd-3m Ge(110)", "family": "junctions of semiconductors and insulators", "design": {"substrate": "Ge", "film": "BaTiO3 R3m", "fit": 1}, "method": "One abrupt interface between two stoichiometric slabs in vacuum, at 0 K, with the film strained to the substrate. Indices are on the axes of each space group's standard setting. Each crystal was relaxed beforehand in r²SCAN+rVV10 in VASP. The learned potential PET-MAD ranked its faces and endings, and with D3 chose the arrangement, and but for magnetic metals and some other magnets set the film's thinning and inner displacements and each slab's far face, which DFT holds as they are. r²SCAN+rVV10 in our DFT code (PAW, 480 eV, dipole correction) relaxed up to 6 Å on each side of the interface, and the same atoms of each slab alone, for up to three pairs of endings. The values are those of the pair with the highest work of separation less the cost of its two cuts, which is the potential's less what the bare slabs gain in DFT. Band edges are those of the unstrained bulk crystals in HSE06, plus any spin–orbit shift from r²SCAN in VASP, lined up by the atoms' potentials in each slab's middle, and followed to the interface along any field there.", "check_against_measurements": {"summary": "The valence offsets were compared with published measurements on 103 pairs, whatever face was measured, and the conduction offsets on 40, many of them derived from measured gaps. They were 0.91 and 0.93 eV off (root mean square). Half of the valence offsets were within 0.38 eV, but 19 missed by over 1 eV, and the worst by 3.9 eV. Sorted afterwards, those with a face that is said to be made neutral by a partly filled plane, or with a warning of a field, did no better than predicting no change, and those with a gap of over 6 eV were about 1.2 eV off. The work and the dipole are unchecked. About a fifth of the library was added after this comparison: most of its magnets, ordered alloys and semimetals, every crystal of over 24 atoms, and those with Pr, Nd or a noble gas.", "properties": {"valence offset": {"bar": "missed, with a mean error in a change of 0.92 eV, against a bar of 0.35 and 1.76 for predicting no change", "least_change_taken_as_resolved": "0.95 eV"}, "conduction offset": {"bar": "missed, with a mean error in a change of 0.70 eV, against a bar of 0.35 and 1.42 for predicting no change", "least_change_taken_as_resolved": "0.95 eV"}}}, "known_limit": "Our DFT code often warns that a k-mesh, which is shifted off Γ, lacks the crystal's symmetry. For 107 bulk crystals with that warning, the HSE06 gaps were within 0.1 eV of VASP's. Its effect on the slabs is untested.", "warnings": ["Nothing tests how far the two crystals would react in time, or whether this interface could be grown. Other faces, endings or oxygen contents can give very different values."], "caution": "Some of these results are doubtful; see the notes after them.", "substrate": {"formula": "Ge", "space_group": "Fd-3m", "lattice_lengths_A": [5.658, 5.658, 5.658], "face": "(110)", "cells_in_the_ending": 1, "outer_planes_before_relaxing": "Ge₂, Ge₂ at 2.0 Å", "hse06_gap_eV": 0.67, "r2scan_rvv10_gap_without_spin_orbit_coupling_eV": 0.44, "spin_orbit_coupling_included": true, "bare_ionisation_energy_eV": 4.73, "bare_electron_affinity_eV": 4.06}, "film": {"formula": "BaTiO3", "space_group": "R3m", "lattice_lengths_A": [5.654, 5.654, 6.944], "face": "(11-20)", "cells_in_the_ending": 1, "outer_planes_before_relaxing": "O, BaTiO at 1.4 Å, O₂ at 2.8 Å (the cut goes through a plane of O₂, and leaves it partly filled, with O)", "on_the_relaxed_bare_face": "each element's outermost atom lies at a depth of 0.0 Å for O, 1.0 Å for Ba and 1.2 Å for Ti", "note": "The lattice lengths are the unstrained crystal's, and the bare levels the strained film's.", "hse06_gap_eV": 3.67, "r2scan_rvv10_gap_without_spin_orbit_coupling_eV": 2.6, "spin_orbit_coupling_included": true, "bare_ionisation_energy_eV": 7.04, "bare_electron_affinity_eV": 3.38}, "fit": "1 cell of BaTiO₃(11-20) on 1 of Ge(110), with [1-10-1] along [1-10], in 22.6 Å² and 59 atoms; the film is strained by +0.1% and −0.2% in the plane and +0.6% along its normal", "values": {"valence_offset_eV": -3.73, "conduction_offset_eV": -0.73, "work_of_separation_J_per_m2": 1.17, "shortest_distance_across_A": 1.9, "interface_dipole_eV": -1.41, "alignment": "a broken gap (type III), with the lower conduction edge in BaTiO₃ and the higher valence edge in Ge"}, "standard_errors": {"valence_offset_eV": 0.2, "conduction_offset_eV": 0.2, "interface_dipole_eV": 0.2}, "definitions": {"valence_offset_eV": "The film's valence edge less the substrate's.", "conduction_offset_eV": "The film's conduction edge less the substrate's.", "work_of_separation_J_per_m2": "The energy to part the interface into two relaxed slabs, with the film still strained.", "shortest_distance_across_A": "The shortest distance between an atom of the substrate and one of the film.", "interface_dipole_eV": "How far joining raises the film's levels against the substrate's, from where a common vacuum level puts them.", "standard_errors": "Rough allowances for tied endings, a field in a slab, charge in r²SCAN's bands or a semimetal's gap on the k-mesh. They aren't statistical, and leave out the method's own error."}, "search": ["the learned potential PET-MAD, with D3's dispersion, relaxed 32 placings, and has a work of separation of 1.33 J/m² for this one", "Ge ends, before relaxing and in one cell of its face, in Ge₂, Ge₂ at 2.0 Å", "BaTiO₃ ends, before relaxing and in one cell of its face, in O, BaTiO at 1.4 Å, O₂ at 2.8 Å (the cut goes through a plane of O₂, and leaves it partly filled, with O)", "the far face of Ge, away from the interface, is capped with hydrogen, which the count of atoms includes"], "other_endings": [], "bonding": "shortest distance across 1.90 Å (O–Ge, the film's atom first); contacts within 1.17 times their covalent radii and 0.7 Å of both atoms' shortest: O–Ge 4.4 per nm² at 1.90 Å, Ba–Ge 4.4 per nm² at 3.30 Å", "structure": {"cell_A": [[4.001, 0.0, 0.0], [0.0, 5.658, 0.0], [0.0, 0.0, 56.0]], "symbols": "Ge Ge Ge Ge Ge Ge Ge Ge Ge Ge Ge Ge Ge Ge Ge Ge Ge Ge Ge Ge Ge Ge H H O Ba Ti O O O Ba Ti O O O Ba Ti O O O Ba Ti O O O Ba Ti O O O Ba Ti O O O Ba Ti O O", "substrate_atoms": 24, "positions_from_the_learned_potential_A": [[2.0, 4.23, 8.05], [0.0, 2.85, 8.05], [0.0, 1.42, 10.02], [2.0, 0.0, 10.02], [2.0, 4.25, 12.02], [0.0, 2.83, 12.02], [0.0, 1.41, 14.02], [2.0, 5.66, 14.02], [2.0, 4.24, 16.03], [0.0, 2.83, 16.03], [0.0, 1.41, 18.03], [2.0, 0.0, 18.03], [2.0, 4.24, 20.03], [0.0, 2.83, 20.03], [0.0, 1.41, 22.03], [2.0, 5.66, 22.03], [2.0, 4.24, 24.02], [4.0, 2.81, 24.06], [4.0, 1.38, 26.05], [2.0, 5.61, 26.03], [2.0, 4.43, 28.15], [0.0, 2.98, 27.95], [2.0, 5.14, 6.8], [0.01, 1.94, 6.81], [0.07, 1.94, 49.2], [2.09, 0.54, 48.16], [0.1, 3.15, 47.94], [2.06, 3.51, 48.02], [0.06, 2.03, 46.53], [0.06, 4.93, 46.68], [2.1, 3.36, 45.16], [0.15, 0.43, 45.22], [2.03, 0.58, 45.22], [0.06, 4.85, 43.8], [0.06, 2.03, 43.76], [2.1, 0.5, 42.36], [0.13, 3.25, 42.36], [2.04, 3.4, 42.36], [0.06, 2.03, 40.96], [0.06, 4.86, 40.92], [2.1, 3.33, 39.51], [0.13, 0.42, 39.51], [2.04, 0.57, 39.51], [0.06, 4.85, 38.11], [0.06, 2.03, 38.07], [2.1, 0.5, 36.67], [0.13, 3.25, 36.67], [2.04, 3.4, 36.67], [0.06, 1.99, 35.25], [0.07, 4.83, 35.15], [2.1, 3.38, 33.88], [0.15, 0.48, 33.83], [2.02, 0.58, 33.79], [0.03, 4.94, 32.29], [0.06, 2.04, 32.42], [2.09, 0.66, 30.85], [0.16, 3.32, 31.16], [2.01, 3.49, 31.11], [0.03, 2.17, 29.66]], "relaxed_positions_A": [[2.0, 4.23, 8.05], [0.0, 2.85, 8.05], [0.0, 1.42, 10.02], [2.0, 0.0, 10.02], [2.0, 4.25, 12.02], [0.0, 2.83, 12.02], [0.0, 1.41, 14.02], [2.0, 5.66, 14.02], [2.0, 4.24, 16.03], [0.0, 2.83, 16.03], [0.0, 1.41, 18.03], [2.0, 0.0, 18.03], [2.0, 4.24, 20.03], [0.0, 2.83, 20.03], [0.0, 1.41, 22.03], [2.0, 5.66, 22.03], [2.0, 4.24, 24.01], [4.0, 2.82, 24.05], [3.99, 1.38, 26.05], [1.99, 5.62, 26.03], [1.98, 4.42, 28.14], [-0.01, 2.99, 27.94], [2.0, 5.14, 6.8], [0.01, 1.94, 6.81], [0.07, 1.94, 49.18], [2.09, 0.53, 48.14], [0.11, 3.14, 47.93], [2.06, 3.51, 48.01], [0.07, 2.02, 46.51], [0.06, 4.93, 46.66], [2.1, 3.35, 45.15], [0.16, 0.43, 45.21], [2.04, 0.57, 45.2], [0.07, 4.85, 43.79], [0.07, 2.02, 43.75], [2.1, 0.49, 42.34], [0.14, 3.24, 42.34], [2.05, 3.4, 42.34], [0.07, 2.02, 40.94], [0.07, 4.85, 40.9], [2.1, 3.32, 39.5], [0.14, 0.41, 39.5], [2.05, 0.57, 39.5], [0.07, 4.85, 38.1], [0.07, 2.02, 38.06], [2.1, 0.49, 36.65], [0.14, 3.24, 36.65], [2.05, 3.4, 36.65], [0.07, 1.97, 35.25], [0.07, 4.81, 35.16], [2.11, 3.36, 33.87], [0.15, 0.46, 33.82], [2.03, 0.56, 33.79], [0.04, 4.94, 32.28], [0.06, 2.02, 32.43], [2.1, 0.64, 30.84], [0.17, 3.3, 31.16], [2.02, 3.45, 31.15], [0.03, 2.16, 29.65]], "largest_force_eV_per_A": 0.045}, "notes_on_the_results": {"warnings": ["The slab of BaTiO₃ carries a field, by which its levels are put 0.16 eV lower at the interface than in its middle. The values are less sure for that.", "BaTiO₃'s bare levels, and so the dipole, are those of its partly filled plane, and may be far from a real surface's. So may the line-up, where the crystals hardly bond.", "In r²SCAN's narrower gaps the two crystals' bands overlap, so charge that passes between them may make the offsets too small."]}, "run_times": ["structure search with the learned potential PET-MAD and D3 (59 atoms): 139 s on 16 vCPUs (AMD EPYC).", "r²SCAN+rVV10 potentials and edges of a bulk crystal in our DFT code, 2 runs (2 to 5 atoms): 3 to 8 s each on 16 vCPUs (AMD EPYC, Intel Xeon).", "HSE06 band edges of a bulk crystal in our DFT code, 2 runs (2 to 5 atoms): 4 to 6 s each on 16 vCPUs (AMD EPYC).", "r²SCAN+rVV10 relaxation of a slab in our DFT code, 3 runs (24 to 59 atoms): 28 to 165 s each on 16 vCPUs (AMD EPYC, Intel Xeon).", "r²SCAN+rVV10 single point of a slab in our DFT code, 3 runs (24 to 59 atoms): 21 to 54 s each on 16 vCPUs (AMD EPYC, Intel Xeon)."]}